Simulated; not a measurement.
{"formula": "Cs2NaGdSb2", "space_group": "Ibam", "property": "magnetic ordering temperature, exchange couplings and magnons", "method": {"name": "r²SCAN+rVV10 fit to collinear orders' energies, with a classical Monte Carlo", "program": "The DFT code and UppASD 6.0.2", "known_error": "Our tests had too few crystals with such spins to give its error."}, "notes": ["The couplings are from the energies of collinear orders, with the relaxed crystal held. 12 runs were made, in cells of up to 24 atoms. The k-meshes have 12 to 27 points.", "The Curie–Weiss temperature is much rougher than an ordering temperature, and can have the wrong sign where couplings compete.", "With the same couplings, quantum spins S would have mean-field and Curie–Weiss temperatures (S + 1)/S times as large as these classical ones.", "The model leaves out the spins' dipolar energy, which matters where they order at a few kelvin.", "The values leave out spin–orbit coupling.", "The remaining notes are on the crystal's structure and ground state.", "The gap in r²SCAN+rVV10 is typically 20 to 30% too narrow, by our tests.", "r²SCAN+rVV10 can choose the wrong magnetic order, or give one to a crystal that really has none."], "caution": "Some of these results are doubtful; see the notes after them.", "structure": {"cell": {"a": 7.6, "b": 17.305, "c": 7.606}, "sites": [["Cs", "8j", 0.2165, 0.1797, 0], ["Na", "4a", 0, 0, 0.25], ["Gd", "4b", 0.5, 0, 0.25], ["Sb", "8j", 0.229, 0.4053, 0]], "relaxed_in": "r²SCAN+rVV10", "starting_structure": "a guess, made by putting other elements into another crystal's structure, and relaxing or resizing it with learned potentials"}, "values": {"neel_temperature_K": null}, "ground_state": {"method": "r²SCAN+rVV10", "program": "dft", "energy_above_hull_meV_per_atom": 0, "magnetic_order": "antiferromagnetic"}, "notes_on_the_results": {"notes": ["The fit is too poor for any of the figures below to be given as a value. Such a misfit comes from couplings of more than two spins, from orbitals that are filled differently in different orders, or from longer couplings than could be fitted.", "They are fitted to E = −Σ J e·e over pairs of unit vectors, so a positive J favours parallel spins. There are 4 couplings, out to 9.5 Å, which take in those of longer bonds. Of the couplings, 3 are too small to tell from none, and taken as none. The fit misses the energies by 0.20 meV per spin, where those energies span 3.1 meV per spin. The spins are Gd 7.0 μB, by the orders' net moments.", "The chief couplings in meV, each with the first atom's number of such neighbours and how their spins lie: Gd–Gd −1.35 (2 at 3.80 Å, opposed).", "All of one atom's couplings add up to: Gd +2.70 meV. In such a sum each counts as positive where it favours this order. In the model, parallel spins lie 2.7 meV per spin above this order, with the structure held.", "In the model this order is stable against every small turn, so no spiral, canting or other order lies lower.", "In a classical Monte Carlo (UppASD) it orders at 0.31 K, against 10 K in mean field. Its couplings of over a twentieth of the strongest join the spins only into chains. The Monte Carlo's figure then rests on what little holds the order together, and on the shape of the sample that was simulated, so it isn't given as a value. Whether and where the real crystal orders would also depend on quantum fluctuations and on the anisotropy, which is left out. The Curie–Weiss temperature is −10 K for these classical spins.", "Magnons, by UppASD's linear spin-wave theory without anisotropy: their band is 0.77 meV wide, and long waves travel at 0.45 km/s in the fastest direction. The long waves' speed in the slowest direction couldn't be settled."]}, "run_times": {"this_property": ["r²SCAN+rVV10 single point, 10 runs (24 atoms, spin-polarised): from 13 s (12 k-points) to 32 s (15 k-points) on 16 vCPUs (Intel Xeon), summing to 3.3 min.", "r²SCAN+rVV10 single point, 2 runs (12 atoms, 3×3×3 k-mesh, spin-polarised): 25 to 33 s each on 4 vCPUs (Intel Xeon).", "UppASD, classical Heisenberg Monte Carlo temperature scan with the model's ground state and spin waves (4 spins and 4 couplings per cell, supercells of some thousands of spins): 31 s on 16 vCPUs (AMD EPYC).", "Together these used 65 vCPU-minutes."]}}